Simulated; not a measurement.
{"formula": "MgRh3Ga2", "space_group": "P-3m1", "property": "orbital make-up of the electronic states", "method": {"name": "r²SCAN, with Löwdin's projections of the states", "program": "our DFT code", "known_error": "In our tests on 61 crystals, our DFT code and VASP agreed within 0.05 eV on a centre and 1 point on a share nine times in ten, but another choice of orbitals often changes a share by 10 to 60% of itself, and typically moves a centre by 0.1 eV, or by 0.3 for an early metal's d and 0.7 for a metal's p."}, "notes": ["Our DFT code projects the states on free atoms' orbitals, made orthogonal by Löwdin's method, and our own script averages over energy, so counts and shares are approximate.", "A shell's centre is the mean energy of the middle 80% of its filled states, over all its element's atoms, and its marks are the means around their 10% and 90% points. Its count includes its share of the bonds, so a formally empty shell has one too.", "Energies are from the Fermi level, and states are counted down to −12 eV, or −17 for Ga 4s and Ga 4p. A shell may have gaps between its marks, so its centre is a mean and needn't be a level. Weight in a distant band can pull a mark far out, and the centre too.", "Densities of states are of both spins, and are converged to about 5%, except beside narrow peaks and in dips. Those at the Fermi level are averaged over about 0.1 eV, so beside a steep edge they take in its tail.", "The rest of the states lies in shells that aren't named, such as most elements' outer s, or in no orbital, as between the atoms. Most metals' empty p shells aren't projected on, so their neighbours' counts and shares take in part of that weight."], "values": {"filled_shells": {"Rh 4d": {"electrons_per_atom": 8.5, "centre_eV": -2.56, "lower_mark_eV": -4.7, "upper_mark_eV": -1.1}, "Ga 4s": {"electrons_per_atom": 1.1, "centre_eV": -7.49, "lower_mark_eV": -9.3, "upper_mark_eV": -3.8}, "Ga 4p": {"electrons_per_atom": 2.2, "centre_eV": -3.9, "lower_mark_eV": -6.9, "upper_mark_eV": -1.2}}, "states_at_the_fermi_level_per_eV_per_atom": 0.21, "mean_states_per_eV_per_atom_in_ranges_from_the_fermi_level": {"−1.5 to 0 eV": 0.72, "−0.3 to 0 eV": 0.23, "0 to 0.3 eV": 0.17, "0 to 1.5 eV": 0.32}, "shares_at_the_fermi_level_percent": {"Rh 4d": 75, "Ga 4p": 14, "Ga 4s": 3, "the rest": 8}, "states_at_the_fermi_level_per_eV_per_atom_of_its_element": {"Rh 4d": 0.31, "Ga 4s": 0.018, "Ga 4p": 0.089}}, "structure": {"cell": {"a": 4.27, "c": 5.216}, "sites": [["Mg", "1a", 0, 0, 0], ["Rh", "1b", 0, 0, 0.5], ["Rh", "2d", "1/3", "2/3", 0.1818], ["Ga", "2d", "1/3", "2/3", 0.6812]], "relaxed_in": "r²SCAN", "starting_structure": "a guess, made by putting other elements into another crystal's structure, and relaxing or resizing it with learned potentials"}, "ground_state": {"method": "r²SCAN", "program": "our DFT code", "energy_above_hull_meV_per_atom": 0, "magnetic_order": "none"}, "repeats": [{"of": "the analysis of the shells", "report": ["Our own script projected VASP's r²SCAN states of our DFT code's structure on free atoms' orbitals, made orthogonal by Löwdin's method, so counts and shares are approximate.", "Filled states per atom, of the shells that this analysis covers, with their centre, and in brackets their mean energies around the 10% and the 90% mark: Rh 4d, 8.6 electrons at −2.56 eV (−4.70 to −1.09); Ga 4s, 1.1 electrons at −7.50 eV (−9.27 to −3.79); Ga 4p, 2.3 electrons at −3.92 eV (−6.98 to −1.26).", "Energies are from the Fermi level, and states are counted down to −12 eV, or −17 for Ga 4s and Ga 4p. A shell may have gaps between its marks, and a little weight in a distant band can pull either one far out."]}, {"of": "the analysis of the Fermi level", "report": ["Our own script projected VASP's r²SCAN states of our DFT code's structure on free atoms' orbitals, made orthogonal by Löwdin's method, so counts and shares are approximate.", "States at the Fermi level, per eV and per atom of each element: Rh 4d 0.306, Ga 4s 0.018 and Ga 4p 0.089. So the states there are 75% Rh 4d, 3% Ga 4s, 14% Ga 4p and 8% in other orbitals.", "All the states, of both spins, per eV and atom: 0.204 at the Fermi level. Below it they average 0.226 over 0.3 eV and 0.726 over 1.5 eV, and above it 0.170 and 0.322.", "Within 1.5 eV of the Fermi level, and averaged over about 0.1 eV, that density is highest (1.60) at −1.45 eV, and stays above half of that from −2.78 to −0.93 eV, which reaches beyond those 1.5 eV. It is lowest (0.15) at +0.30 eV."]}], "notes_on_the_results": {"notes": ["Within 1.5 eV of the Fermi level the density of states, per eV and atom and averaged over about 0.1 eV, is highest (1.60) at −1.45 eV. It stays above half of that from −2.78 to −0.93 eV, which reaches beyond those 1.5 eV. Within 1.5 eV of the Fermi level it is lowest (0.15) at +0.30 eV."]}, "run_times": {"this_property": ["Our DFT code, r²SCAN single point with density of states (6 atoms, 700 k-points, 4,212-point k-mesh for the density of states): 10 s on 16 vCPUs (AMD EPYC)."]}}